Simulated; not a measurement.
{"formula": "BiMoO4F", "space_group": "P2_1/c", "property": "band gap", "method": {"name": "HSE06, without phonons or spin–orbit coupling, but for the values that name the coupling", "program": "dft"}, "notes": ["HSE06's band edges were sought on its k-mesh, at points where the ground state's bands lie at or near their edges, and where its own levels pointed to a narrower gap. So a place that symmetry doesn't fix is usually taken from those bands, and is only rough.", "The change that spin–orbit coupling makes to the gap is from HSE06 made self-consistent with it.", "Coordinates of k are in the reciprocal axes of the conventional cell."], "structure": {"cell": {"a": 5.309, "b": 12.656, "c": 6.876, "beta": 113.35}, "sites": [["Bi", "4e", 0.1326, 0.0584, 0.3005], ["Mo", "4e", 0.4283, 0.1441, 0.8711], ["O", "4e", 0.2033, 0.0662, 0.9518], ["O", "4e", 0.2584, 0.6557, 0.4125], ["O", "4e", 0.3016, 0.2282, 0.2918], ["O", "4e", 0.4874, 0.076, 0.6647], ["F", "4e", 0.0696, 0.5976, 0.9823]], "relaxed_in": "r²SCAN", "starting_structure": "a guess, made by putting other elements into another crystal's structure, and relaxing or resizing it with learned potentials"}, "values": {"band_gap_eV": 4.12, "gap_type": "indirect", "valence_top_at": "near k = (0.37, 0.04, −0.25)", "conduction_bottom_at": "Γ", "least_direct_gap_eV": 4.27, "least_direct_gap_at": "Γ", "band_gap_with_spin_orbit_eV": 3.82, "least_direct_gap_with_spin_orbit_eV": 3.94}, "ground_state": {"method": "r²SCAN", "program": "dft", "energy_above_hull_meV_per_atom": 0, "band_gap_eV": 3.33, "band_gap_with_spin_orbit_eV": 3.07, "magnetic_order": "none"}, "notes_on_the_results": {"on_the_method": {"known_error": "In our tests on 35 oxides of early transition metals to which it gave over 4 eV, HSE06's gap was always wider than the measured one, mostly an edge of absorption, by 1.0 eV on average."}}, "run_times": {"this_property": ["HSE06 single point with band energies, 2 runs (28 atoms): 16 s (10 k-points, bands at 1 k-point) and 33 s (12 k-points, bands at 8 k-points) on 16 vCPUs (AMD EPYC).", "HSE06+SOC single point with band energies (28 atoms, 10 k-points, bands at 1 k-point): 54 s on 32 vCPUs (AMD EPYC).", "Together these used 42 vCPU-minutes."]}}